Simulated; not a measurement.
{"material": "P6₃/mmc Be(10-11) on C2/m CuNbO₃(110)", "family": "metals on semiconductors and insulators", "design": {"substrate": "CuNbO3", "film": "Be", "fit": 1}, "method": "One abrupt interface between two stoichiometric slabs in vacuum, at 0 K, with the film strained to the substrate. Indices are on the axes of each space group's standard setting. Each crystal was relaxed beforehand in r²SCAN+rVV10 in VASP. The learned potential PET-MAD ranked its faces and endings, and with D3 chose the arrangement, and but for magnetic metals and some other magnets set the film's thinning and inner displacements and each slab's far face, which DFT holds as they are. r²SCAN+rVV10 in our DFT code (PAW, 480 eV, dipole correction) relaxed up to 6 Å on each side of the interface, and the same atoms of each slab alone, for up to three pairs of endings. The values are those of the pair with the highest work of separation less the cost of its two cuts, which is the potential's less what the bare slabs gain in DFT. Band edges are those of the unstrained bulk crystals in HSE06, plus any spin–orbit shift from r²SCAN in VASP, lined up by the atoms' potentials in each slab's middle, and followed to the interface along any field there.", "check_against_measurements": {"summary": "The barriers were compared with published measurements on 249 pairs, whatever face was measured and with a pair's two barriers related by its measured gap, and were 0.45 eV off for electrons and 0.53 for holes (root mean square), with the largest misses on wide gaps. Their differences between two substrates under one metal beat predicting none, though for electrons only narrowly without the gaps of over 5 eV, but those between two metals on one substrate didn't: they were 0.44 eV off against 0.38, though 70% of those measured at 0.2 eV or more had the right sign. The works were compared with those of 62 pairs, mostly from liquid drops on ceramics or glass and then raised by 28% (the median by which the solid metals' calculated surface energies exceed their liquids' measured surface tensions), and were 0.76 J/m² too high on average, most of all on nitrides, SiC and diamond, and their differences were worse than predicting none (1.04 against 0.54 J/m²). The dipole is unchecked. Where two metals' barriers were calculated to differ by 0.65 eV or more, the measured difference was typically a third of that, so a ranking of metals is the calculation's, and may not hold in real contacts. The 25 electron barriers that were calculated at 0.6 eV or less, with 1.5 eV or more for holes, were 0.5 eV too low on average. About a fifth of the library was added after this comparison: most of its magnets, ordered alloys and semimetals, every crystal of over 24 atoms, and those with Pr, Nd or a noble gas. Eleven electron barriers with those metals, seven of them Cr's, were then 0.77 eV off, or 0.43 without Cr on BN, which was 2.2 eV too low. Three more were stopped unfinished.", "properties": {"electron barrier": {"bar": "missed, with an error in a change of substrate of 0.63 eV, against a bar of 0.40 and 1.31 for predicting no change", "least_change_taken_as_resolved": "0.65 eV"}, "hole barrier": {"bar": "missed, with an error in a change of substrate of 0.80 eV, against a bar of 0.40 and 1.71 for predicting no change", "least_change_taken_as_resolved": "0.8 eV"}}, "failed": {"a barrier's change between two metals on one substrate": "an error of 0.44 eV, against a bar of 0.40 and 0.38 for predicting no change", "work of separation": "an error in a change of 1.04 J/m², against a bar of 0.45 and 0.54 for predicting no change"}}, "known_limit": "Against measurements of liquid metals on crystals with a gap, this method's works of separation did worse than predicting no change. They are those of ideal, clean faces, and can be many times the measured ones, above all on diamond, SiC and nitrides.", "warnings": ["Nothing tests how far the two crystals would react in time, or whether this interface could be grown. Other faces, endings or oxygen contents can give very different values."], "caution": "Some of these results are doubtful; see the notes after them.", "substrate": {"formula": "CuNbO3", "space_group": "C2/m", "lattice_lengths_A": [9.458, 8.445, 6.685], "face": "(110)", "cells_in_the_ending": 1, "outer_planes_before_relaxing": "O, CuO at 0.5 Å, CuNbO at 0.9 Å, NbO at 1.2 Å", "on_the_relaxed_bare_face": "each element's outermost atom lies at a depth of 0.0 Å for O, 0.4 Å for Cu and 0.8 Å for Nb", "hse06_gap_eV": 2.24, "r2scan_rvv10_gap_without_spin_orbit_coupling_eV": 1.28, "spin_orbit_coupling_included": true, "bare_ionisation_energy_eV": 6.62, "bare_electron_affinity_eV": 4.38}, "film": {"formula": "Be", "space_group": "P6_3/mmc", "lattice_lengths_A": [2.261, 2.261, 3.574], "face": "(10-11)", "cells_in_the_ending": 1, "outer_planes_before_relaxing": "Be₂, Be₂ at 1.9 Å", "note": "The lattice lengths are the unstrained crystal's, and the bare levels the strained film's.", "bare_work_function_eV": 5.11}, "fit": "9 cells of Be(10-11) on 2 of CuNbO₃(110), with [2-753] along [1-12], in 84.7 Å² and 268 atoms; the film is strained by +2.6% and −0.4% in the plane and −0.4% along its normal", "values": {"electron_barrier_eV": 0.45, "hole_barrier_eV": 1.79, "work_of_separation_J_per_m2": 1.81, "shortest_distance_across_A": 1.56, "interface_dipole_eV": 0.28}, "standard_errors": {"work_of_separation_J_per_m2": 0.07, "electron_barrier_eV": 0.01, "hole_barrier_eV": 0.01, "interface_dipole_eV": 0.23, "shortest_distance_across_A": 0.02}, "definitions": {"electron_barrier_eV": "The substrate's conduction edge less the Fermi level.", "hole_barrier_eV": "The Fermi level less the substrate's valence edge.", "work_of_separation_J_per_m2": "The energy to part the interface into two relaxed slabs, with the film still strained.", "shortest_distance_across_A": "The shortest distance between an atom of the substrate and one of the film.", "interface_dipole_eV": "How far joining raises the film's levels against the substrate's, from where a common vacuum level puts them.", "standard_errors": "Rough allowances for tied endings, a field in a slab, charge in r²SCAN's bands or a semimetal's gap on the k-mesh. They aren't statistical, and leave out the method's own error."}, "search": ["the learned potential PET-MAD, with D3's dispersion, relaxed 32 placings of 2 pairs of endings, and has a work of separation of 1.97 J/m² for this one", "CuNbO₃ ends, before relaxing and in one cell of its face, in O, CuO at 0.5 Å, CuNbO at 0.9 Å, NbO at 1.2 Å", "Be ends, before relaxing and in one cell of its face, in Be₂, Be₂ at 1.9 Å"], "other_endings": ["in the same DFT with CuNbO₃ ending in O, O at 0.9 Å, CuNbO at 1.4 Å, NbO at 1.7 Å, which ranks 0.09 J/m² behind: electron barrier 0.48 eV, hole barrier 1.76 eV, dipole −0.17 eV and work of separation 1.68 J/m², with a bare ionisation energy of 7.04 eV for CuNbO₃ and Be–O nearest across (its joined cell's furthest atom, of Cu, moved 1.83 Å; less sure, for a rearranged joined cell and the start of a reaction or of mixing)", "another pair of endings ties with the first, in this ranking or in the potential's alone, so its values could have come first"], "bonding": "shortest distance across 1.56 Å (Be–O, the film's atom first); contacts within 1.17 times their covalent radii and 0.7 Å of both atoms' shortest: Be–O 10.6 per nm² at 1.56–1.67 Å, Be–Cu 16.5 per nm² at 2.04–2.50 Å", "structure": {"cell_A": [[-6.162, 6.682, 0.0], [-6.518, -6.682, 0.0], [0.0, 0.0, 48.0]], "symbols": "O O Cu Nb O Cu Nb O O O O O O Nb Cu O Nb Cu O O O O Cu Nb O Cu Nb O O O O O O Nb Cu O Nb Cu O O O O Cu Nb O Cu Nb O O O O O O Nb Cu O Nb Cu O O O O Cu Nb O Cu Nb O O O O O O Nb Cu O Nb Cu O O O O Cu Nb O Cu Nb O O O O O O Nb Cu O Nb Cu O O O O Cu Nb O Cu Nb O O O O O O Nb Cu O Nb Cu O O O O Cu Nb O Cu Nb O O O O O O Nb Cu O Nb Cu O O O O Cu Nb O Cu Nb O O O O O O Nb Cu O Nb Cu O O Be Be Be Be Be Be Be Be Be Be Be Be Be Be Be Be Be Be Be Be Be Be Be Be Be Be Be Be Be Be Be Be Be Be Be Be Be Be Be Be Be Be Be Be Be Be Be Be Be Be Be Be Be Be Be Be Be Be Be Be Be Be Be Be Be Be Be Be Be Be Be Be Be Be Be Be Be Be Be Be Be Be Be Be Be Be Be Be Be Be Be Be Be Be Be Be Be Be Be Be Be Be Be Be Be Be Be Be", "substrate_atoms": 160, "positions_from_the_learned_potential_A": [[-10.71, -1.87, 6.57], [-8.37, -3.24, 7.01], [-10.0, -0.26, 7.0], [-3.86, 3.26, 7.47], [-5.6, 2.47, 7.23], [-7.67, -1.56, 7.11], [-7.5, -4.9, 7.75], [-2.98, 1.39, 7.42], [-6.95, 0.06, 7.36], [-3.81, 3.65, 9.27], [-7.51, -4.63, 9.63], [-10.88, -0.51, 10.58], [-8.31, -2.05, 10.93], [-10.33, -2.16, 11.02], [-3.71, 0.95, 11.23], [-5.56, 3.62, 11.31], [-7.42, -3.82, 11.36], [-7.62, -0.47, 11.63], [-2.96, 2.52, 11.79], [-6.98, -5.58, 12.2], [-10.17, -2.01, 13.03], [-7.66, -3.4, 13.42], [-9.36, -0.43, 13.6], [-3.19, 2.92, 13.89], [-4.9, 2.17, 13.93], [-6.95, -1.82, 14.02], [-6.82, -5.36, 14.22], [-2.33, 1.16, 14.29], [-5.99, 6.34, 14.68], [-9.54, -2.97, 15.56], [-6.89, -4.46, 15.96], [-10.09, -0.4, 16.84], [-7.59, -1.91, 17.23], [-9.62, -2.07, 17.3], [-2.96, 1.07, 17.51], [-4.84, 3.76, 17.6], [-6.72, -3.67, 17.64], [-6.89, -0.32, 17.93], [-8.77, -4.03, 18.1], [-6.09, 1.26, 18.5], [-9.45, -1.86, 19.32], [-6.95, -3.25, 19.72], [-8.65, -0.28, 19.9], [-9.0, -3.61, 20.18], [-4.18, 2.32, 20.23], [-6.06, 5.01, 20.31], [-5.92, 1.47, 20.52], [-1.61, 1.31, 20.59], [-11.79, -0.2, 20.98], [-8.83, -2.82, 21.86], [-6.0, 2.37, 22.26], [-9.38, -0.25, 23.14], [-6.87, -1.76, 23.53], [-8.9, -1.92, 23.6], [-2.25, 1.22, 23.81], [-4.12, 3.91, 23.89], [-5.83, 3.16, 23.94], [-12.52, -0.17, 24.22], [-8.06, -3.88, 24.4], [-5.37, 1.41, 24.79], [-8.74, -1.71, 25.62], [-6.07, 3.57, 26.03], [-7.94, -0.11, 26.21], [-8.24, -3.42, 26.5], [-3.46, 2.53, 26.64], [-5.32, 5.17, 26.52], [-5.2, 1.7, 26.82], [-7.42, -5.25, 26.89], [-10.88, -0.13, 27.18], [-8.03, -2.75, 28.25], [-5.36, 2.57, 28.72], [-8.36, -0.1, 29.42], [-6.1, 5.38, 29.42], [-8.04, -1.8, 29.93], [-2.4, 0.74, 31.17], [-9.92, -2.46, 30.13], [-5.18, 3.77, 30.08], [-6.09, 6.53, 30.99], [-7.06, -3.42, 31.03], [-5.0, 2.59, 31.75], [-4.37, -1.87, 6.57], [-8.19, 3.45, 7.01], [-3.66, -0.26, 7.0], [-4.04, -3.42, 7.47], [-5.78, -4.22, 7.23], [-7.49, 5.12, 7.11], [-7.33, 1.79, 7.75], [-9.32, 1.39, 7.42], [-0.61, 0.06, 7.36], [-3.99, -3.03, 9.27], [-7.33, 2.05, 9.63], [-4.54, -0.51, 10.58], [-8.13, 4.63, 10.93], [-3.99, -2.16, 11.02], [-10.05, 0.95, 11.23], [-5.74, -3.07, 11.31], [-7.25, 2.86, 11.36], [-1.28, -0.47, 11.63], [-9.3, 2.52, 11.79], [-6.8, 1.11, 12.2], [-3.83, -2.01, 13.03], [-7.48, 3.28, 13.42], [-3.02, -0.43, 13.6], [-9.53, 2.92, 13.89], [-5.08, -4.51, 13.93], [-6.77, 4.86, 14.02], [-6.64, 1.32, 14.22], [-8.67, 1.16, 14.29], [-6.16, -0.35, 14.68], [-3.2, -2.97, 15.56], [-6.71, 2.22, 15.96], [-3.75, -0.4, 16.84], [-7.41, 4.78, 17.23], [-3.28, -2.07, 17.3], [-9.3, 1.07, 17.51], [-5.02, -2.92, 17.6], [-6.54, 3.01, 17.64], [-0.55, -0.32, 17.93], [-8.6, 2.65, 18.1], [-6.26, -5.43, 18.5], [-3.11, -1.86, 19.32], [-6.77, 3.43, 19.72], [-2.31, -0.28, 19.9], [-8.82, 3.07, 20.18], [-4.36, -4.36, 20.23], [-6.24, -1.67, 20.31], [-6.1, -5.21, 20.52], [-7.95, 1.31, 20.59], [-5.45, -0.2, 20.98], [-8.65, 3.86, 21.86], [-6.18, -4.31, 22.26], [-3.04, -0.25, 23.14], [-6.69, 4.93, 23.53], [-2.56, -1.92, 23.6], [-8.59, 1.22, 23.81], [-4.3, -2.77, 23.89], [-6.01, -3.52, 23.94], [-6.18, -0.17, 24.22], [-7.88, 2.8, 24.4], [-5.55, -5.28, 24.79], [-2.4, -1.71, 25.62], [-6.23, -3.12, 26.05], [-1.59, -0.13, 26.18], [-8.19, 3.13, 26.38], [-9.9, 2.49, 26.57], [-5.54, -1.52, 26.6], [-5.43, -5.21, 26.76], [-7.25, 1.49, 26.9], [-4.78, -0.0, 27.2], [-8.06, 4.1, 28.05], [-5.46, -4.4, 28.62], [-2.61, 0.04, 29.39], [-5.92, -1.64, 29.65], [-1.93, -1.61, 29.61], [-8.58, 0.66, 31.11], [-3.31, -2.98, 30.32], [-5.27, -3.39, 30.1], [-5.3, -0.82, 31.31], [-7.18, 3.91, 31.16], [-5.0, -4.76, 31.5], [-9.09, 0.12, 41.43], [-7.02, -0.49, 41.18], [-6.1, 0.97, 39.8], [-8.21, 0.37, 39.42], [-6.65, -0.39, 38.07], [-8.77, -0.99, 37.74], [-7.85, 0.47, 36.41], [-5.76, -0.12, 36.06], [-8.41, -0.88, 34.73], [-6.97, 0.76, 34.41], [-5.39, -0.04, 33.23], [-7.5, -0.57, 32.68], [-8.45, -2.11, 41.43], [-6.38, -2.71, 41.18], [-5.46, -1.25, 39.8], [-7.57, -1.85, 39.42], [-6.0, -2.62, 38.07], [-8.12, -3.22, 37.74], [-7.21, -1.76, 36.38], [-5.11, -2.39, 36.04], [-7.77, -3.14, 34.62], [-6.34, -1.51, 34.4], [-4.8, -2.14, 33.08], [-6.95, -2.68, 32.45], [-6.16, 4.57, 41.43], [-4.09, 3.97, 41.18], [-9.68, -1.25, 39.8], [-5.28, 4.83, 39.42], [-10.23, -2.62, 38.07], [-5.83, 3.46, 37.74], [-4.93, 4.92, 36.37], [-9.33, -2.38, 36.05], [-5.53, 3.59, 34.66], [-10.52, -1.51, 34.4], [-8.97, -2.16, 33.04], [-4.59, 3.81, 32.77], [-9.74, 2.34, 41.43], [-7.67, 1.74, 41.18], [-6.75, 3.2, 39.8], [-8.86, 2.6, 39.42], [-7.29, 1.84, 38.07], [-9.41, 1.24, 37.74], [-8.53, 2.71, 36.36], [-6.41, 2.12, 36.07], [-9.09, 1.35, 34.74], [-7.58, 2.96, 34.35], [-6.07, 2.12, 32.96], [-8.19, 1.57, 32.89], [-7.8, -4.34, 41.43], [-5.73, -4.94, 41.18], [-4.81, -3.48, 39.8], [-6.92, -4.08, 39.42], [-5.36, -4.84, 38.07], [-7.48, -5.45, 37.74], [-6.58, -3.99, 36.33], [-4.48, -4.57, 36.05], [-7.13, -5.36, 34.59], [-5.65, -3.72, 34.28], [-10.24, 2.15, 32.81], [-6.1, -5.3, 32.53], [-5.51, 2.34, 41.43], [-3.44, 1.74, 41.18], [-9.04, -3.48, 39.8], [-4.63, 2.6, 39.42], [-3.07, 1.84, 38.07], [-5.19, 1.24, 37.74], [-4.27, 2.7, 36.38], [-2.17, 2.09, 36.02], [-4.83, 1.38, 34.69], [-3.37, 2.97, 34.35], [-8.4, -4.5, 32.92], [-3.98, 1.57, 32.53], [-0.64, 0.12, 41.43], [-11.25, -0.49, 41.18], [-10.33, 0.97, 39.8], [-6.28, -6.31, 39.42], [-10.88, -0.39, 38.07], [-6.48, 5.69, 37.74], [-12.1, 0.48, 36.37], [-9.98, -0.11, 36.07], [-6.16, 5.77, 34.68], [-11.18, 0.7, 34.37], [-9.6, -0.05, 33.08], [-11.69, -0.8, 32.81], [-4.87, 0.12, 41.43], [-2.8, -0.49, 41.18], [-1.87, 0.97, 39.8], [-3.99, 0.37, 39.42], [-2.42, -0.39, 38.07], [-4.54, -0.99, 37.74], [-3.62, 0.48, 36.38], [-1.53, -0.13, 36.05], [-4.17, -0.91, 34.73], [-2.74, 0.74, 34.36], [-1.19, -0.01, 32.89], [-3.37, -0.59, 32.69], [-4.22, -2.11, 41.43], [-8.31, 3.97, 41.18], [-1.23, -1.25, 39.8], [-3.34, -1.85, 39.42], [-7.94, 4.07, 38.07], [-3.9, -3.22, 37.74], [-2.99, -1.77, 36.36], [-7.06, 4.33, 36.03], [-3.54, -3.14, 34.57], [-2.1, -1.47, 34.29], [-6.81, 4.44, 32.71], [-8.46, 3.03, 31.34]], "relaxed_positions_A": [[-10.71, -1.87, 6.57], [-8.37, -3.24, 7.01], [-10.0, -0.26, 7.0], [-3.86, 3.26, 7.47], [-5.6, 2.47, 7.23], [-7.67, -1.56, 7.11], [-7.5, -4.9, 7.75], [-2.98, 1.39, 7.42], [-6.95, 0.06, 7.36], [-3.81, 3.65, 9.27], [-7.51, -4.63, 9.63], [-10.88, -0.51, 10.58], [-8.31, -2.05, 10.93], [-10.33, -2.16, 11.02], [-3.71, 0.95, 11.23], [-5.56, 3.62, 11.31], [-7.42, -3.82, 11.36], [-7.62, -0.47, 11.63], [-2.96, 2.52, 11.79], [-6.98, -5.58, 12.2], [-10.17, -2.01, 13.03], [-7.66, -3.4, 13.42], [-9.36, -0.43, 13.6], [-3.19, 2.92, 13.89], [-4.9, 2.17, 13.93], [-6.95, -1.82, 14.02], [-6.82, -5.36, 14.22], [-2.33, 1.16, 14.29], [-5.99, 6.34, 14.68], [-9.54, -2.97, 15.56], [-6.89, -4.46, 15.96], [-10.09, -0.4, 16.84], [-7.59, -1.91, 17.23], [-9.62, -2.07, 17.3], [-2.96, 1.07, 17.51], [-4.84, 3.76, 17.6], [-6.72, -3.67, 17.64], [-6.89, -0.32, 17.93], [-8.77, -4.03, 18.1], [-6.09, 1.26, 18.5], [-9.45, -1.86, 19.32], [-6.95, -3.25, 19.72], [-8.65, -0.28, 19.9], [-9.0, -3.61, 20.18], [-4.18, 2.32, 20.23], [-6.06, 5.01, 20.31], [-5.92, 1.47, 20.52], [-1.61, 1.31, 20.59], [-11.79, -0.2, 20.98], [-8.83, -2.82, 21.86], [-6.0, 2.37, 22.26], [-9.38, -0.25, 23.14], [-6.87, -1.76, 23.53], [-8.9, -1.92, 23.6], [-2.25, 1.22, 23.81], [-4.12, 3.91, 23.89], [-5.83, 3.16, 23.94], [-12.52, -0.17, 24.22], [-8.06, -3.88, 24.4], [-5.37, 1.41, 24.79], [-8.74, -1.71, 25.62], [-6.06, 3.57, 26.03], [-7.95, -0.12, 26.21], [-8.24, -3.42, 26.52], [-3.47, 2.55, 26.64], [-5.31, 5.16, 26.54], [-5.2, 1.74, 26.88], [-7.42, -5.25, 26.85], [-10.88, -0.12, 27.14], [-8.0, -2.72, 28.21], [-5.39, 2.56, 28.73], [-8.42, -0.07, 29.41], [-6.09, 5.36, 29.4], [-7.99, -1.73, 29.92], [-2.31, 0.76, 31.16], [-9.9, -2.48, 30.03], [-5.14, 3.79, 30.1], [-6.1, 6.41, 31.03], [-7.06, -3.4, 30.99], [-4.98, 2.55, 31.74], [-4.37, -1.87, 6.57], [-8.19, 3.45, 7.01], [-3.66, -0.26, 7.0], [-4.04, -3.42, 7.47], [-5.78, -4.22, 7.23], [-7.49, 5.12, 7.11], [-7.33, 1.79, 7.75], [-9.32, 1.39, 7.42], [-0.61, 0.06, 7.36], [-3.99, -3.03, 9.27], [-7.33, 2.05, 9.63], [-4.54, -0.51, 10.58], [-8.13, 4.63, 10.93], [-3.99, -2.16, 11.02], [-10.05, 0.95, 11.23], [-5.74, -3.07, 11.31], [-7.25, 2.86, 11.36], [-1.28, -0.47, 11.63], [-9.3, 2.52, 11.79], [-6.8, 1.11, 12.2], [-3.83, -2.01, 13.03], [-7.48, 3.28, 13.42], [-3.02, -0.43, 13.6], [-9.53, 2.92, 13.89], [-5.08, -4.51, 13.93], [-6.77, 4.86, 14.02], [-6.64, 1.32, 14.22], [-8.67, 1.16, 14.29], [-6.16, -0.35, 14.68], [-3.2, -2.97, 15.56], [-6.71, 2.22, 15.96], [-3.75, -0.4, 16.84], [-7.41, 4.78, 17.23], [-3.28, -2.07, 17.3], [-9.3, 1.07, 17.51], [-5.02, -2.92, 17.6], [-6.54, 3.01, 17.64], [-0.55, -0.32, 17.93], [-8.6, 2.65, 18.1], [-6.26, -5.43, 18.5], [-3.11, -1.86, 19.32], [-6.77, 3.43, 19.72], [-2.31, -0.28, 19.9], [-8.82, 3.07, 20.18], [-4.36, -4.36, 20.23], [-6.24, -1.67, 20.31], [-6.1, -5.21, 20.52], [-7.95, 1.31, 20.59], [-5.45, -0.2, 20.98], [-8.65, 3.86, 21.86], [-6.18, -4.31, 22.26], [-3.04, -0.25, 23.14], [-6.69, 4.93, 23.53], [-2.56, -1.92, 23.6], [-8.59, 1.22, 23.81], [-4.3, -2.77, 23.89], [-6.01, -3.52, 23.94], [-6.18, -0.17, 24.22], [-7.88, 2.8, 24.4], [-5.55, -5.28, 24.79], [-2.4, -1.71, 25.62], [-6.22, -3.11, 26.03], [-1.6, -0.13, 26.16], [-8.17, 3.15, 26.42], [-9.9, 2.49, 26.56], [-5.53, -1.52, 26.59], [-5.42, -5.19, 26.79], [-7.27, 1.48, 26.88], [-4.81, 0.02, 27.16], [-8.03, 4.11, 28.04], [-5.5, -4.42, 28.62], [-2.67, 0.02, 29.38], [-5.9, -1.64, 29.59], [-1.94, -1.59, 29.64], [-8.56, 0.65, 31.12], [-3.32, -3.03, 30.26], [-5.26, -3.39, 30.11], [-5.49, -0.85, 31.34], [-7.19, 3.87, 31.14], [-5.02, -4.75, 31.51], [-9.09, 0.13, 41.45], [-7.02, -0.47, 41.21], [-6.09, 0.99, 39.83], [-8.21, 0.39, 39.45], [-6.64, -0.38, 38.1], [-8.76, -0.98, 37.77], [-7.84, 0.48, 36.42], [-5.74, -0.1, 36.09], [-8.4, -0.87, 34.73], [-6.97, 0.75, 34.42], [-5.36, -0.04, 33.25], [-7.47, -0.57, 32.67], [-8.44, -2.1, 41.45], [-6.37, -2.7, 41.21], [-5.45, -1.24, 39.83], [-7.56, -1.84, 39.45], [-6.0, -2.6, 38.1], [-8.12, -3.21, 37.77], [-7.19, -1.75, 36.4], [-5.09, -2.38, 36.06], [-7.74, -3.11, 34.61], [-6.32, -1.48, 34.43], [-4.81, -2.14, 33.08], [-6.94, -2.72, 32.42], [-6.15, 4.58, 41.45], [-4.08, 3.98, 41.21], [-9.67, -1.24, 39.83], [-5.27, 4.84, 39.45], [-10.22, -2.6, 38.1], [-5.82, 3.48, 37.77], [-4.93, 4.93, 36.41], [-9.32, -2.37, 36.06], [-5.52, 3.59, 34.68], [-10.5, -1.52, 34.43], [-8.99, -2.18, 33.02], [-4.6, 3.78, 32.77], [-9.73, 2.36, 41.45], [-7.66, 1.75, 41.21], [-6.74, 3.21, 39.83], [-8.85, 2.61, 39.45], [-7.29, 1.85, 38.1], [-9.41, 1.25, 37.77], [-8.52, 2.73, 36.38], [-6.4, 2.13, 36.09], [-9.08, 1.35, 34.76], [-7.56, 2.96, 34.33], [-6.09, 2.05, 32.89], [-8.2, 1.58, 32.9], [-7.8, -4.32, 41.45], [-5.73, -4.93, 41.21], [-4.8, -3.47, 39.83], [-6.92, -4.07, 39.45], [-5.35, -4.83, 38.1], [-7.47, -5.43, 37.77], [-6.56, -3.97, 36.36], [-4.46, -4.56, 36.08], [-7.1, -5.35, 34.59], [-5.63, -3.72, 34.3], [-10.24, 2.15, 32.79], [-6.06, -5.36, 32.52], [-5.5, 2.36, 41.45], [-3.44, 1.75, 41.21], [-9.03, -3.47, 39.83], [-4.62, 2.61, 39.45], [-3.06, 1.85, 38.1], [-5.18, 1.25, 37.77], [-4.26, 2.7, 36.4], [-2.15, 2.09, 36.04], [-4.85, 1.4, 34.69], [-3.36, 2.95, 34.36], [-8.38, -4.54, 32.98], [-3.97, 1.57, 32.55], [-0.63, 0.13, 41.45], [-11.24, -0.47, 41.21], [-10.32, 0.99, 39.83], [-6.27, -6.3, 39.45], [-10.87, -0.38, 38.1], [-6.47, 5.7, 37.77], [-12.09, 0.5, 36.39], [-9.97, -0.13, 36.08], [-6.14, 5.78, 34.71], [-11.16, 0.69, 34.37], [-9.59, -0.05, 33.08], [-11.63, -0.85, 32.81], [-4.86, 0.13, 41.45], [-2.79, -0.47, 41.21], [-1.87, 0.99, 39.83], [-3.98, 0.39, 39.45], [-2.41, -0.38, 38.1], [-4.53, -0.98, 37.77], [-3.61, 0.49, 36.4], [-1.52, -0.12, 36.07], [-4.16, -0.91, 34.74], [-2.73, 0.74, 34.4], [-1.19, -0.02, 32.91], [-3.38, -0.58, 32.66], [-4.21, -2.1, 41.45], [-8.31, 3.98, 41.21], [-1.22, -1.24, 39.83], [-3.33, -1.84, 39.45], [-7.93, 4.08, 38.1], [-3.89, -3.21, 37.77], [-2.98, -1.75, 36.38], [-7.05, 4.33, 36.05], [-3.53, -3.15, 34.58], [-2.09, -1.49, 34.28], [-6.82, 4.45, 32.64], [-8.46, 2.98, 31.28]], "largest_force_eV_per_A": 0.051}, "notes_on_the_results": {"warnings": ["Alone, the slab of CuNbO₃ has states deep in its gap, as a face that isn't fully reconstructed does. Its bare levels, the dipole and the work may therefore be far from a real surface's, and so may the line-up where the crystals hardly bond.", "The joined cell has rearranged, moving an atom of Cu in CuNbO₃ by 1.4 Å and an atom of Be in Be by 1.7 Å, and another search could end elsewhere.", "The crystals have begun to react or mix, and the values include that. These atoms have lost at least half of their shortest bonds to their own crystal, and are bonded to the other: 4 Cu of CuNbO₃ (from O to Be), 4 O of CuNbO₃ (from Cu to Be) and 1 Be of Be (from Be to O)."]}, "run_times": ["structure search with the learned potential PET-MAD and D3 (268 atoms): 977 s on 16 vCPUs (AMD EPYC).", "r²SCAN+rVV10 potentials and edges of a bulk crystal in our DFT code (20 atoms): 20 s on 16 vCPUs (Intel Xeon).", "HSE06 band edges of a bulk crystal in our DFT code (20 atoms): 8 s on 60 vCPUs (AMD EPYC).", "r²SCAN+rVV10 relaxation of a slab in our DFT code, 5 runs (108 to 268 atoms): 46 to 988 s each on 16 vCPUs (AMD EPYC).", "r²SCAN+rVV10 single point of a slab in our DFT code, 2 runs (268 atoms): 305 to 351 s each on 60 vCPUs (AMD EPYC).", "r²SCAN+rVV10 single point of a slab in our DFT code, 3 runs (108 to 160 atoms): 19 to 662 s each on 16 vCPUs (AMD EPYC)."]}